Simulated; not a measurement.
{"title": "Electromigration barriers: the Hf vacancy in Hf2Si", "crystal": {"formula": "Hf2Si", "structure": "CuAl2 type", "space group": "I4/mcm (140)", "r²SCAN conventional cell's edges in Å, and its angles": [6.557, 6.557, 5.171, 90.0, 90.0, 90.0]}, "method": "Plane-wave PAW DFT in our DFT code, in a periodic cell of 96 sites, at the perfect crystal's lattice at 0 K, with no spin–orbit coupling or zero-point energy. The learned potential PET-MAD proposed the starting structures, and gives none of the values. Structures and vibrations are r²SCAN's, without spin, with 0.25 eV of Gaussian smearing and k-points about 0.24 Å⁻¹ apart. Energies are single points on an interpolated mesh that is three times as fine, extrapolated from 0.15 eV of smearing to none, each with a search for lower electronic and magnetic states at 0.34 Å⁻¹. PBEsol and RPBE take those structures, scaled to their own volumes of the crystal. The smooth cutoff's middle is 360 eV in r²SCAN and 360 eV in the others. Each energy is corrected to zero pressure, by r²SCAN's stress and bulk modulus.", "lab_check": "This method missed its lab check. The main method differed from the measured values of 12 energies of vacancies' formation and migration by 12% on average; 5 elements' activation energies of self-diffusion by 3% on average; 5 elements' diffusion coefficients at high temperatures by a factor of 6.9 on average (all too low); 7 tracers' activation energies in compounds by 27% on average (5 too high); and 4 tracers' diffusion coefficients in compounds by a factor of 110 on average (all too low). Those are in Al, Co, Cu, Mo, MoSi2, Ni2Si, Ni3Al, NiAl, TiAl and W, and we found no firm value for Ru, Rh or Ir. Only the compounds' tracers were outside our limits. Compounds were taken as exactly stoichiometric, though a slight excess of one element can move their energies by more than these misses.", "our_tests": "In r²SCAN, in five or six crystals of high symmetry, cells of over twice the size moved 24 single defects' formation energies by 2% on average (0.13 eV at most), and 10 vacancies' barriers by 2% (0.08 eV). One of those cells' 9 searches for an interstitial missed its lowest form, by 0.2 eV. Denser k-points moved such energies by under 1% on average, and prefactors by up to threefold. A second search, on another potential, repeated 20 of 20 defects' barriers, and VASP's single points differed on 13 by under 1% on average (0.04 eV at most). A search can still miss a lower form or route. ", "about": "As this defect travels it carries 1 Hf atom the other way. A migration barrier is the highest saddle of the lowest route found on which the defect advances without end, over the lowest form that has the same atoms, which needn't lie on that route. How much it carries depends on its number too, so the activation energy adds its formation energy, with atoms taken from or given to the bulk. That is an effective energy at 300 °C, with the chemical potentials that the bulk's single defects set at the exact composition. Rates are from classical harmonic transition-state theory, with the forms in equilibrium with each other, and are poor for barriers under about 0.15 eV. All methods use r²SCAN's vibrations of all the free atoms, in which any mode under 1.0 THz counts as that, but for a saddle's unstable one. Diffusion is that of a walk on the listed hops. A hop with no prefactor of its own takes that of r²SCAN's limiting one, and a form with no vibrations of its own takes the entropy of r²SCAN's lowest. The walk's count of parallel paths can be threefold off. The temperatures stand for a working chip, an accelerated test and the hottest step in making its wiring, at zero pressure. The current's force isn't calculated here. Lengths are in Å, volumes in Å³, charges in e and moments in μB. Bader charges are rough, and are left out where the program found their basins unstable.", "search": {"about": "The potential tried hops of near atoms of either element into an empty site, and of two in a chain where one alone fell back. The defect had to stay within about 5 Å across, with at most three further misplaced atoms or empty sites. It sought no saddle over 7 eV. r²SCAN screened the likely hops by single points, and refined the lowest routes by climbing-image elastic bands.", "on the potential": {"forms": 26, "elastic bands": 51}, "in r²SCAN": {"single points": 5, "relaxations": 1, "elastic bands": 2}}, "effective formation energy of its lowest form, eV": {"r²SCAN": 4.04, "PBEsol": 4.01, "RPBE": 3.63, "spread": "0.42 eV, or 11% of their mean size"}, "supercell": [[0.0, 13.1143, 0.0], [-13.1143, 0.0, 0.0], [-6.5571, 6.5571, 10.3427]], "perfect crystal, in r²SCAN": {"Si": {}, "Hf": {}}, "forms, with energies over each method's lowest": [{"form": 1, "energy, eV": {"r²SCAN": 0.0, "PBEsol": 0.0, "RPBE": 0.0}, "in r²SCAN": {"parts": [{"part": "Hf vacancy", "neighbours": {"Si": "4 at 2.76", "Hf": "1 at 2.78, 2 at 3.07, 4 at 3.36"}, "neighbours in the perfect cell": {"Si": "4 at 2.79", "Hf": "1 at 2.91, 2 at 3.11, 4 at 3.30"}}], "structure": {"elements, in order": "Si32Hf63", "positions": [[-6.5566, 13.1514, 1.2798], [-6.5604, 13.1062, 3.8795], [-13.1113, 13.1151, 1.295], [-13.1176, 13.1162, 3.8719], [-9.8378, 3.2816, 3.8852], [-9.8377, 16.3962, 6.4708], [-6.5544, 6.5331, 1.2819], [-6.5602, 6.5592, 3.8852], [-3.2704, 3.2818, 3.8795], [-16.3905, 16.392, 6.4652], [-13.1092, 6.5531, 1.2923], [-13.1134, 6.5548, 3.8776], [-13.1175, 6.5489, 6.4632], [-13.1138, 6.5942, 9.0628], [-9.8335, 9.8348, 3.8776], [-9.8276, 9.839, 6.4633], [-6.5605, 6.5591, 6.4709], [-6.5541, 6.558, 9.0477], [-3.2805, 9.839, 3.8719], [-16.3949, 9.8387, 6.4575], [-16.3688, 9.833, 9.0609], [-9.8116, 3.2759, 1.2818], [-13.1173, 13.1163, 6.4576], [-13.1115, 13.0902, 9.0609], [-9.8727, 9.8352, 9.0628], [-3.3156, 3.278, 1.2799], [-6.5563, 13.112, 6.4651], [-6.5521, 13.1102, 9.0505], [-16.3888, 16.3878, 9.0505], [-9.8317, 9.8306, 1.2922], [-9.8365, 16.3898, 9.0477], [-3.2794, 9.8326, 1.2951], [-7.6013, 2.2485, 2.6416], [-4.3352, 14.1709, 2.5625], [-2.2281, 1.0299, 0.0], [-12.0813, 2.2549, 0.0], [-14.1463, 2.2589, 2.5793], [-10.8664, 14.1463, 2.5859], [-8.8158, 1.0183, 0.0], [-8.7903, 5.5118, 2.5788], [-10.8672, 5.5349, 5.1825], [-7.5886, 4.31, 5.1786], [-5.527, 4.3228, 2.6417], [-5.5334, 8.8028, 0.0], [-7.5845, 8.8014, 2.5835], [-4.3106, 7.5878, 2.5859], [-2.2444, 7.5837, 0.0001], [-2.2505, 5.5297, 2.5838], [-4.3066, 5.5273, 5.1686], [-14.1416, 4.3059, 5.1713], [-12.08, 4.3058, 2.5835], [-12.086, 8.8074, 0.0], [-14.1397, 8.8071, 2.5801], [-10.8543, 7.5757, 2.584], [-8.7972, 7.5734, 0.0], [-12.0857, 8.8071, 5.1928], [-14.1584, 8.8058, 7.7011], [-10.8924, 7.6138, 7.7802], [-8.8136, 7.5886, 5.1827], [-8.8084, 12.0863, 2.5838], [-10.8638, 12.0845, 5.1741], [-7.5845, 10.863, 5.1714], [-5.5375, 10.8677, 2.5795], [-5.5311, 8.8096, 5.1714], [-7.5892, 8.816, 7.7633], [-17.4235, 7.5892, 7.7568], [-15.363, 7.5852, 5.1741], [-2.2691, 12.1049, 2.5749], [-4.31, 12.0921, 5.16], [-14.1457, 10.8672, 5.1642], [-12.0857, 10.8611, 2.5801], [-15.3474, 12.0689, 7.7639], [-10.852, 5.5186, 0.0], [-7.4928, 4.2143, -0.0001], [-12.0843, 10.8799, 7.7012], [-12.0882, 15.3667, 5.1713], [-14.1416, 15.3586, 7.7592], [-10.8677, 14.145, 7.7568], [-8.8059, 14.1423, 5.1686], [-8.8077, 12.0869, 7.7589], [-4.2969, 5.5371, 0.0], [-1.0451, 4.3028, 0.0], [-5.5228, 10.863, 7.7591], [-5.5285, 15.3643, 5.15], [-7.5826, 15.3642, 7.7626], [-17.4114, 14.1328, 7.7588], [-15.3706, 14.1458, 5.1601], [-15.3655, 5.5291, 7.7589], [-10.8623, 12.0801, 0.0], [-7.5813, 10.8808, 0.0], [-12.0946, 17.4249, 7.7633], [-8.8263, 5.5477, 7.7678], [-4.3086, 12.0637, 0.0001], [-1.0287, 10.8643, 0.0], [-5.5285, 17.4183, 7.7626]]}}}], "hops, with energies likewise": [{"hop": 1, "from form": 1, "to form": 1, "moves": ["Hf goes 2.65 Å along about ⟨1-10⟩, from Hf's site to Hf's site"], "saddle, eV": {"r²SCAN": 0.83, "PBEsol": 0.73, "RPBE": 0.77}}, {"hop": 2, "from form": 1, "to form": 1, "moves": ["Hf goes 3.03 Å, from Hf's site to Hf's site"], "saddle, eV": {"r²SCAN": 1.94, "PBEsol": 1.82, "RPBE": 1.72}, "r²SCAN Vineyard prefactor from form 1, THz": 7.8}], "directions": {"in the basal plane": {"the hops in one period of r²SCAN's route, each in some orientation and sense": [2, 1], "limiting hop": {"r²SCAN": 2, "PBEsol": 2, "RPBE": 2}, "migration barrier, eV": {"r²SCAN": 1.94, "PBEsol": 1.82, "RPBE": 1.72, "spread": "0.21 eV, or 12% of their mean size"}, "activation energy, with its formation, eV": {"r²SCAN": 5.98, "PBEsol": 5.83, "RPBE": 5.35, "spread": "0.63 eV, or 11% of their mean size"}, "r²SCAN migration volume": 2.3, "rates": {"r²SCAN unstable mode, i THz": 2.5, "r²SCAN Vineyard prefactor from form 1, in the fixed cell, THz": 7.8, "prefactor with thermal expansion, as used, THz": 14.0, "log10 of the passages over one such saddle each way, per second, over the number of defects in the lowest form": {"100 °C": {"r²SCAN": -13.0, "PBEsol": -11.4, "RPBE": -10.1, "spread": 2.9}, "300 °C": {"r²SCAN": -3.9, "PBEsol": -2.8, "RPBE": -2.0, "spread": 1.9}, "400 °C": {"r²SCAN": -1.4, "PBEsol": -0.5, "RPBE": 0.2, "spread": 1.6}}}, "log10 of the defect's own diffusion coefficient at 300 °C, in cm²/s": {"r²SCAN": -18.9, "PBEsol": -17.8, "RPBE": -17.0}, "limiting saddle, in r²SCAN": {"moving atoms": [{"element": "Hf", "off the straight line": 0.0, "neighbours": {"Si": "2 at 2.57", "Hf": "4 at 3.09"}}], "structure": {"elements, in order": "Si32Hf63", "positions": [[-6.7375, 12.9339, 1.2929], [-6.5446, 13.1062, 3.8347], [-13.1291, 13.1096, 1.3061], [-13.1407, 13.1145, 3.8619], [-9.8467, 3.2839, 3.8915], [-9.8377, 16.3908, 6.4642], [-6.5618, 6.5423, 1.2796], [-6.5624, 6.5681, 3.8915], [-3.2705, 3.266, 3.8347], [-16.3985, 16.3939, 6.4484], [-13.0933, 6.5781, 1.2928], [-13.0952, 6.573, 3.8977], [-13.1086, 6.556, 6.48], [-13.1224, 6.5697, 9.0937], [-9.8515, 9.8166, 3.8977], [-9.8346, 9.83, 6.48], [-6.5551, 6.5592, 6.4642], [-6.5461, 6.5518, 9.0369], [-3.2788, 9.8621, 3.8619], [-16.3874, 9.8412, 6.4642], [-16.3664, 9.8354, 9.0665], [-9.8209, 3.2832, 1.2796], [-13.1197, 13.1088, 6.4642], [-13.114, 13.0879, 9.0665], [-9.8483, 9.8438, 9.0937], [-3.0982, 3.459, 1.2929], [-6.5582, 13.1199, 6.4484], [-6.5413, 13.1334, 9.0306], [-16.4119, 16.377, 9.0307], [-9.8567, 9.8147, 1.2928], [-9.8304, 16.3818, 9.0369], [-3.2739, 9.8505, 1.3061], [-7.6405, 2.2484, 2.6316], [-4.9178, 14.7536, 1.2928], [-2.1952, 1.0302, -0.0459], [-12.068, 2.249, 0.0012], [-14.1267, 2.2657, 2.5783], [-10.8819, 14.1438, 2.5845], [-8.8233, 1.0129, 0.0074], [-8.7915, 5.5129, 2.5823], [-10.8629, 5.5368, 5.1873], [-7.5757, 4.2972, 5.1717], [-5.527, 4.3619, 2.6316], [-5.5276, 8.7895, 0.0012], [-7.6043, 8.7947, 2.5888], [-4.3081, 7.6034, 2.5845], [-2.2314, 7.5982, -0.0031], [-2.2089, 5.5881, 2.6203], [-4.2937, 5.5338, 5.1651], [-14.1377, 4.3099, 5.1687], [-12.0732, 4.3257, 2.5888], [-12.0982, 8.8196, -0.0089], [-14.1471, 8.8169, 2.5859], [-10.8518, 7.5732, 2.5946], [-8.8029, 7.5759, -0.0002], [-12.0946, 8.816, 5.214], [-14.1526, 8.8039, 7.7294], [-10.8948, 7.6163, 7.867], [-8.8153, 7.5843, 5.1873], [-8.8666, 12.0446, 2.6203], [-10.8786, 12.0764, 5.1814], [-7.5885, 10.8591, 5.1688], [-5.5443, 10.8481, 2.5783], [-5.5248, 8.8098, 5.1764], [-7.5804, 8.8205, 7.7633], [-17.4187, 7.5895, 7.752], [-15.355, 7.6, 5.1814], [-2.3664, 12.2022, 2.5667], [-4.3104, 12.0759, 5.199], [-14.1597, 10.8812, 5.159], [-12.0955, 10.8685, 2.5859], [-15.3474, 12.0688, 7.7694], [-10.8545, 5.5243, -0.0002], [-7.4693, 4.1907, 0.019], [-12.0824, 10.874, 7.7294], [-12.0884, 15.3605, 5.1763], [-14.1521, 15.35, 7.747], [-10.868, 14.1401, 7.752], [-8.8124, 14.1294, 5.1651], [-8.8044, 12.0908, 7.7597], [-4.2914, 5.5447, 0.0074], [-0.969, 4.3482, -0.0346], [-5.5143, 10.8736, 7.747], [-5.498, 15.3337, 5.0614], [-7.5775, 15.3656, 7.7411], [-17.4125, 14.1339, 7.7143], [-15.3545, 14.1461, 5.199], [-15.3694, 5.5258, 7.7597], [-10.8767, 12.0671, -0.0031], [-7.6268, 10.8048, -0.0346], [-12.0991, 17.4161, 7.7633], [-8.8171, 5.5385, 7.7567], [-4.3087, 12.0309, -0.0459], [-1.0442, 10.8799, 0.0034], [-5.5299, 17.4132, 7.741]]}}}, "along c": {"the hops in one period of r²SCAN's route, each in some orientation and sense": [2, 2], "limiting hop": {"r²SCAN": 2, "PBEsol": 2, "RPBE": 2}, "energies and rates": "the same as in the basal plane", "log10 of the defect's own diffusion coefficient at 300 °C, in cm²/s": {"r²SCAN": -19.1, "PBEsol": -18.0, "RPBE": -17.2}}}, "for reference, copper's vacancy, calculated alike": {"migration barrier, eV": {"r²SCAN": 0.81, "PBEsol": 0.82, "RPBE": 0.69}, "activation energy, with its formation, eV": {"r²SCAN": 1.96, "PBEsol": 2.07, "RPBE": 1.68}}, "run_times": ["r²SCAN relaxation of the crystal, and its stresses in each functional, in our DFT code (6 atoms): 113 s on 16 vCPUs (AMD EPYC).", "r²SCAN relaxation in our DFT code (96 atoms): 17 s on 16 vCPUs (AMD EPYC).", "r²SCAN single point, with a search for lower electronic states, in our DFT code (96 atoms): 505 s on 16 vCPUs (AMD EPYC).", "PBEsol single point, with a search for lower electronic states, in our DFT code (96 atoms): 305 s on 16 vCPUs (AMD EPYC).", "RPBE single point, with a search for lower electronic states, in our DFT code (96 atoms): 303 s on 16 vCPUs (AMD EPYC).", "r²SCAN vibrations in our DFT code, 4 runs (95 to 96 atoms): 15 to 241 s each on one H200.", "search for forms and paths on a learned potential (95 atoms): 668 s on 16 vCPUs (AMD EPYC).", "r²SCAN single points on proposed structures in our DFT code (95 atoms): 302 s on 16 vCPUs (AMD EPYC).", "r²SCAN relaxation in our DFT code (95 atoms): 16 s on one H200.", "r²SCAN climbing-image elastic band in our DFT code, 2 runs (95 atoms): 30 to 37 s each on one H200.", "r²SCAN single point, with a search for lower electronic states, in our DFT code, 2 runs (95 atoms): 25 to 76 s each on one H200.", "PBEsol single point, with a search for lower electronic states, in our DFT code, 3 runs (95 atoms): 17 to 21 s each on one H200.", "RPBE single point, with a search for lower electronic states, in our DFT code, 3 runs (95 atoms): 17 to 22 s each on one H200.", "r²SCAN single point, with a search for lower electronic states, in our DFT code (95 atoms): 26 s on one H100."]}